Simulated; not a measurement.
{"subject": "Diffusion of N as an interstitial along the coincidence interface of Si-terminated NiSi2(111) with Si-terminated 3C-SiC(111)", "series": ["Interstitials diffusing along the coincidence interface of Si-terminated NiSi2(111) with Si-terminated 3C-SiC(111), in which the moving element changes", "Diffusion of N as an interstitial along interfaces of NiSi2 (fluorite), in which the liner or cap changes"], "method": "Plane-wave PAW r²SCAN, at a cutoff of 510 eV, with no spin–orbit coupling, zero-point energy, tunnelling or entropy. The periodic cell has 212 sites and one defect, 11.4 Å from its images. Its size is fixed, as are the atoms at its second interface, 12.8 Å away through the NiSi2 and 10.1 Å on the other side. The perfect crystal's cell has 96 sites, and meshes that are about as dense. A learned potential proposed the defect's forms and the hops between them, some of several atoms at once, from 4.5 Å into the NiSi2, where heights are negative, to 1.0 Å beyond the interface. The guest wasn't tried on the sites of the SiC or inside that, where it may lie lower. An optimiser of ours then relaxed on r²SCAN's forces the forms that might be lowest, and the forms and saddles of the lowest routes, aiming at 0.03 eV/Å, on 4 k-points and with a Gaussian smearing of 0.25 eV. Those runs had no spin. For some lesser hop it found only a path that stays under the route's top, and no saddle. Hops in which atoms pass from site to site in a ring round the cell, or that take an antisite about half its width from the rest of the defect, were left out. Each relaxed hop was traced from end to end, in steps that move no atom by more than about 1 Å, so a short one may have no points but its ends and its top. No frequencies were calculated. Each energy is a single point on 24 k-points, with a search for lower electronic states, extrapolated from a smearing of 0.15 eV. There the program solves a few k-points and interpolates to the rest, and the search's trials take a coarser mesh. The other methods are such single points on r²SCAN's deciding structures, on 24 k-points, scaled to their own volume of NiSi2: PBEsol (480 eV, lengths × 1.0007) and RPBE (480 eV, lengths × 1.0174). Lengths, charges and moments are r²SCAN's. A route is a chain of hops that carries N on without end, at least partly along the named direction, and its migration barrier is its highest point over that defect's lowest form. Each migration barrier counts from the lowest state in its own cell, so where the interface binds the mover it can have a higher one than the crystal and still carry more.", "known_errors": "In random cases without a gap, a second search, twice as hard and on another potential, changed the easiest direction's value by 0.03 eV on average (2% of the mean value), and by over 0.1 eV in 4 of 32, and the other direction's by 0.02 eV on average (1% of the mean value), and by over 0.1 eV in 3 of 32. In tests, mostly of metals' grain boundaries, a new search in a cell of about twice the area changed the easiest direction's value by 0.15 eV on average (8% of the mean value), and by over 0.1 eV in 7 of 12, and the other direction's by 0.13 eV on average (6% of the mean value), and by over 0.1 eV in 3 of 11. One ordered boundary or interface at 0 K isn't a real one, which is more disordered and has many routes. ", "lab_check": "This sort missed its lab check, of activation energies along wires' interfaces. Differences between liners or caps were off by 0.39 eV, or 128% of their measured size. Real liners and caps are often amorphous, and ours are crystals.", "clean_interface": {"method": "r²SCAN", "surface_cells_of_wire_and_partner": [9, 13], "angle_between_their_shortest_lattice_vectors_deg": 13.9, "wire_strain_percent": 0, "partner_principal_strains_percent": [2.9, 2.9], "wire_thickness_A": 12.8, "partner_thickness_A": 10.1, "wire_atoms_in_a_full_layer": 27, "wire_atoms_added_at_the_interface": 0, "wires_outer_layers": [{"atoms": 27, "spacing_from_the_partners_first_layer_A": 2.88}], "pairs_across_the_interface": {"Ni-C": {"shortest_A": 3.58}, "Ni-Si": {"shortest_A": 2.62, "within_2.82_A": {"pairs_per_nm2": 2.7, "mean_A": 2.62}}, "Si-C": {"shortest_A": 3.05}, "Si-Si": {"shortest_A": 2.33, "within_2.66_A": {"pairs_per_nm2": 8.8, "mean_A": 2.41}}}, "a_layer_of_the_wire": "It has 3 planes, over which its values are means. The outermost plane is 2.20 Å from the partner's first layer.", "work_of_separation_J_m2": 2.63, "work_of_adhesion_against_a_perfect_face_J_m2": 2.63, "work_of_parting_one_layer_within_the_wire_J_m2": 2.3, "found_by": "learned potentials' searches over translations and the number of the wire's formula units, with the lowest forms relaxed in r²SCAN. The orientation and termination were chosen, and the interface was kept sharp."}, "in_the_perfect_crystal": [{"defect": "N as an interstitial", "searched": {"PET-MAD": {"starts": 23, "forms": 2, "paths": 53}, "r²SCAN": {"forms": 2, "paths": 2, "further_tops_looked_at": 3}}, "forms": [{"form": "A", "N": {"neighbours_A": {"Si": [1.67, 1.67], "Ni": [1.84]}, "next_atom_beyond_those_A": 2.63, "Voronoi_volume_A3": 11.2, "Bader_charge_e": -2.07}, "over_the_lowest_form_eV": {"r²SCAN": 0.0}}], "main_hops": [{"hop": 1, "between_forms": ["A", "A"], "atoms_that_move_A": [["N", 2.27]], "N_at_the_top": {"neighbours_A": {"Si": [1.65, 1.65], "Ni": [2.09, 2.09]}, "next_atom_beyond_those_A": 2.89, "Voronoi_volume_A3": 10.9, "Bader_charge_e": -2.14}, "top_over_its_two_ends_eV": {"r²SCAN": [0.41, 0.41]}, "top_over_the_lowest_form_eV": {"r²SCAN": 0.41}}], "lowest_route_in_any_direction": {"hops_in_a_repeat": 2, "repeat_A": 3.8, "highest_hop": 1, "migration_barrier_eV": {"r²SCAN": 0.41, "PBEsol": 0.35, "RPBE": 0.33}}}], "at_the_interface": [{"defect": "N as an interstitial", "searched": {"PET-MAD": {"starts": 145, "forms": 74, "paths": 389}, "r²SCAN": {"forms": 13, "paths": 9, "further_tops_looked_at": 13}}, "forms": [{"form": "A", "N": {"height_A": -0.44, "neighbours_A": {"Si": [1.69, 1.71], "Ni": [1.9]}, "next_atom_beyond_those_A": 2.68, "Voronoi_volume_A3": 11.8}, "over_the_lowest_form_eV": {"r²SCAN": 0.0}}, {"form": "B", "N": {"height_A": -0.47, "neighbours_A": {"Si": [1.76, 1.79, 1.8], "Ni": [2.11]}, "next_atom_beyond_those_A": 2.69, "Voronoi_volume_A3": 10.7, "Bader_charge_e": -2.28}, "atoms_between_sites": ["N", "Ni", "Ni", "Si", "Si", "Si"], "host_atoms_well_off_their_sites": 4, "over_the_lowest_form_eV": {"r²SCAN": 0.66}}, {"form": "C", "N": {"height_A": -0.51, "neighbours_A": {"Si": [1.77, 1.78, 1.79], "Ni": [2.17]}, "next_atom_beyond_those_A": 2.65, "Voronoi_volume_A3": 10.4}, "atoms_between_sites": ["N", "Si"], "host_atoms_well_off_their_sites": 1, "over_the_lowest_form_eV": {"r²SCAN": 0.87}}, {"form": "D", "N": {"height_A": -0.12, "neighbours_A": {"Si": [1.69, 1.79]}, "next_atom_beyond_those_A": 2.04, "Voronoi_volume_A3": 10.5}, "over_the_lowest_form_eV": {"r²SCAN": 1.32}}, {"form": "E", "N": {"height_A": 0.03, "neighbours_A": {"Si": [1.67, 1.74, 1.92]}, "next_atom_beyond_those_A": 2.38, "Voronoi_volume_A3": 10.6}, "over_the_lowest_form_eV": {"r²SCAN": 1.8}}], "main_hops": [{"hop": 1, "between_forms": ["D", "A"], "atoms_that_move_A": [["N", 2.26]], "N_at_the_top": {"height_A": -0.17, "neighbours_A": {"Si": [1.69, 1.75]}, "next_atom_beyond_those_A": 1.99, "Voronoi_volume_A3": 10.4}, "top_over_its_two_ends_eV": {"r²SCAN": [0.27, 1.58]}, "top_over_the_lowest_form_eV": {"r²SCAN": 1.58}}, {"hop": 2, "between_forms": ["C", "B"], "atoms_that_move_A": [["Si", 1.05], ["N", 0.97], ["Ni", 0.81]], "N_at_the_top": {"height_A": -0.47, "neighbours_A": {"Si": [1.75, 1.82, 2.09, 2.17], "Ni": [2.06]}, "next_atom_beyond_those_A": 2.77, "Voronoi_volume_A3": 10.3, "Bader_charge_e": -2.19}, "top_over_its_two_ends_eV": {"r²SCAN": [0.78, 0.99]}, "top_over_the_lowest_form_eV": {"r²SCAN": 1.65}}, {"hop": 3, "between_forms": ["E", "D"], "atoms_that_move_A": [["N", 1.22]], "N_at_the_top": {"height_A": 0.03, "neighbours_A": {"Si": [1.67, 1.74, 1.92]}, "next_atom_beyond_those_A": 2.38, "Voronoi_volume_A3": 10.6}, "top": "Its higher end, as no barrier was found between the two.", "top_over_its_two_ends_eV": {"r²SCAN": [0.0, 0.48]}, "top_over_the_lowest_form_eV": {"r²SCAN": 1.8}}, {"hop": 4, "between_forms": ["E", "A"], "atoms_that_move_A": [["N", 1.36]], "N_at_the_top": {"height_A": -0.07, "neighbours_A": {"Si": [1.66, 1.7]}, "next_atom_beyond_those_A": 2.16, "Voronoi_volume_A3": 11.0}, "top_over_its_two_ends_eV": {"r²SCAN": [0.05, 1.85]}, "top_over_the_lowest_form_eV": {"r²SCAN": 1.85}}], "lowest_route_along_[-101]": {"hops_in_a_repeat": 13, "repeat_A": {"[-101]": 5.71, "[1-21]": 9.89}, "highest_hop": 4, "migration_barrier_eV": {"r²SCAN": 1.85, "PBEsol": 1.72, "RPBE": 1.7}}, "lowest_route_along_[1-21]": {"hops_in_a_repeat": 13, "repeat_A": {"[-101]": 5.71, "[1-21]": 9.89}, "highest_hop": 4, "migration_barrier_eV": {"r²SCAN": 1.85, "PBEsol": 1.72, "RPBE": 1.7}}}], "result": {"in the perfect crystal": {"migration_barrier_eV": {"r²SCAN": 0.41, "PBEsol": 0.35, "RPBE": 0.33}}, "along [-101]": {"migration_barrier_eV": {"r²SCAN": 1.85, "PBEsol": 1.72, "RPBE": 1.7}}, "along [1-21]": {"migration_barrier_eV": {"r²SCAN": 1.85, "PBEsol": 1.72, "RPBE": 1.7}}, "segregation_energy_eV_negative_if_bound": {"r²SCAN": -1.96, "PBEsol": -1.73, "RPBE": -1.83}, "easiest_top_over_the_lowest_state_in_the_perfect_crystal_eV": {"r²SCAN": -0.11, "PBEsol": -0.01, "RPBE": -0.14}, "easiest_direction_less_the_perfect_crystal_eV": {"r²SCAN": 1.44, "PBEsol": 1.36, "RPBE": 1.37}, "agreement": "The methods agree on the sign. In r²SCAN, PBEsol and RPBE the migration barrier is higher along the interface. They span 0.08 eV, or 6% of the largest.", "with_the_segregation_energy_counted": {"about": "That difference plus the segregation energy is the change in the activation energy of the flux that this defect carries, while it's dilute and in equilibrium with the perfect crystal. A strongly bound one soon fills its sites, and then gains less. Another defect may carry more.", "easiest_direction_less_the_perfect_crystal_eV": {"r²SCAN": -0.53, "PBEsol": -0.36, "RPBE": -0.46}, "agreement": "The methods agree on the sign. In r²SCAN, PBEsol and RPBE that flux has a lower activation energy along the interface. They span 0.17 eV, or 32% of the largest."}, "log10_rates": {"about": "The common logarithm of (kT/h) exp(−E/kT), per second, with that migration barrier as E. The prefactor is assumed, and entropies and correlation are left out, so it may be off by a few powers of ten. It's for a defect that is already there.", "at_100_C": {"easiest direction": {"r²SCAN": -12.1, "PBEsol": -10.3, "RPBE": -10.1, "spread": 2.0}, "perfect crystal": {"r²SCAN": 7.4, "PBEsol": 8.2, "RPBE": 8.4, "spread": 1.0}}, "at_400_C": {"easiest direction": {"r²SCAN": -0.7, "PBEsol": 0.3, "RPBE": 0.4, "spread": 1.1}, "perfect crystal": {"r²SCAN": 10.1, "PBEsol": 10.5, "RPBE": 10.7, "spread": 0.6}}}}, "structures": {"of": "N as an interstitial, at the interface, relaxed in r²SCAN", "cell_A": [[11.424, 0.0, 0.0], [-5.712, 9.8935, 0.0], [0.0, 0.0, 22.908]], "interface_at_z_A": 11.45, "symbols": "Si Si Si Si Si Si Si Si Si Ni Ni Ni Ni Ni Ni Ni Ni Ni Si Si Si Si Si Si Si Si Si Si Si Si Si Si Si Si Si Si Si Si Si Si C C C C C C C C C C C C C Si Si Si Si Si Si Si Si Si Ni Ni Ni Ni Ni Ni Ni Ni Ni Si Si Si Si Si Si Si Si Si Si Si Si Si Si Si Si Si Si Ni Ni Ni Ni Ni Ni Ni Ni Ni Si Si Si Si Si Si Si Si Si Si Si Si Si Si Si Si Si Si Ni Ni Ni Ni Ni Ni Ni Ni Ni Si Si Si Si Si Si Si Si Si Si Si Si Si Si Si Si Si Si Si Si Si Si C C C C C C C C C C C C C Si Si Si Si Si Si Si Si Si Si Si Si Si C C C C C C C C C C C C C Si Si Si Si Si Si Si Si Si Si Si Si Si C C C C C C C C C C C C C N", "lowest_form_A": [[-5.71, 9.89, 22.24], [-1.51, 3.4, 22.5], [-3.6, 6.38, 22.5], [-2.0, 9.5, 22.5], [1.99, 3.57, 22.5], [0.0, 6.59, 22.61], [1.63, 9.82, 22.5], [5.72, 3.29, 22.28], [3.52, 6.87, 22.5], [3.66, 8.98, 0.47], [7.67, 2.33, 0.01], [5.58, 5.47, 0.01], [-3.89, 8.56, 0.47], [0.25, 2.24, 0.47], [-1.8, 5.4, 0.63], [-0.13, 8.75, 0.63], [3.9, 2.08, 0.01], [1.94, 5.62, 0.63], [9.62, 1.26, 0.92], [7.59, 4.41, 0.99], [5.52, 7.69, 0.92], [2.0, 0.93, 0.92], [0.13, 4.41, 1.19], [-1.94, 7.57, 1.19], [5.74, 1.11, 0.99], [3.81, 4.36, 0.99], [1.83, 7.79, 1.19], [9.19, 2.22, 20.1], [-5.71, 9.89, 19.83], [0.78, 2.96, 20.07], [-3.53, 7.74, 20.07], [3.04, 0.82, 20.1], [3.93, 3.79, 20.1], [-1.38, 5.36, 20.13], [-0.37, 8.4, 20.13], [6.18, 1.5, 20.1], [7.04, 4.59, 20.1], [1.76, 6.01, 20.13], [2.77, 9.08, 20.07], [4.91, 6.85, 20.1], [-1.0, 3.55, 20.67], [1.23, 1.18, 20.57], [2.13, 4.17, 20.68], [-2.13, 8.99, 20.67], [4.43, 2.07, 20.75], [5.3, 5.02, 20.75], [0.0, 6.59, 20.71], [1.03, 9.65, 20.68], [7.42, 2.79, 20.75], [-3.16, 5.96, 20.68], [3.14, 7.24, 20.67], [9.78, 0.46, 20.57], [6.13, 8.23, 20.57], [-3.88, 8.71, 2.68], [-0.01, 2.17, 2.69], [-1.92, 5.44, 2.81], [-0.09, 8.75, 2.82], [3.78, 2.15, 2.44], [1.86, 5.52, 2.82], [3.72, 8.8, 2.68], [7.58, 2.2, 2.42], [5.64, 5.47, 2.41], [5.6, 7.59, 3.33], [9.42, 1.13, 3.35], [7.51, 4.36, 3.32], [-2.0, 7.64, 3.54], [1.93, 1.04, 3.36], [-0.01, 4.35, 3.53], [1.85, 7.71, 3.56], [5.68, 1.11, 3.35], [3.79, 4.34, 3.34], [-5.79, 9.84, 4.06], [-1.97, 3.28, 4.13], [7.5, 6.54, 4.14], [-1.93, 9.85, 4.2], [1.89, 3.22, 4.15], [-0.06, 6.57, 4.27], [7.55, 0.0, 4.23], [5.66, 3.26, 4.11], [3.73, 6.56, 4.2], [-2.01, 7.62, 5.82], [1.83, 1.01, 5.72], [-0.06, 4.32, 5.81], [1.82, 7.69, 5.85], [5.61, 1.06, 5.7], [3.74, 4.36, 5.69], [5.59, 7.62, 5.69], [9.38, 1.03, 5.72], [7.52, 4.34, 5.65], [7.51, 6.52, 6.44], [-5.85, 9.81, 6.33], [-1.99, 3.25, 6.41], [-0.07, 6.55, 6.56], [-1.98, 9.78, 6.54], [1.86, 3.23, 6.44], [3.69, 6.58, 6.54], [7.44, -0.04, 6.6], [5.63, 3.25, 6.41], [-4.0, 8.74, 7.26], [-0.07, 2.07, 7.22], [-2.01, 5.43, 7.25], [-0.12, 8.69, 7.47], [3.75, 2.12, 7.15], [1.81, 5.4, 7.28], [3.71, 8.82, 7.47], [7.54, 2.18, 7.18], [5.6, 5.43, 7.14], [-0.12, 6.49, 8.9], [-2.07, 9.7, 8.88], [1.88, 3.16, 8.78], [3.58, 6.64, 8.9], [7.38, -0.01, 8.96], [5.6, 3.26, 8.76], [7.41, 6.51, 8.79], [-5.87, 9.85, 10.35], [-1.94, 3.24, 8.73], [-2.11, 5.45, 9.47], [-4.09, 8.68, 9.53], [-0.01, 2.09, 9.49], [1.8, 5.34, 9.56], [-0.26, 8.63, 9.92], [3.8, 2.05, 9.36], [5.47, 5.44, 9.34], [3.44, 8.87, 9.94], [7.52, 2.25, 9.39], [-2.29, 7.57, 10.36], [2.05, 0.99, 10.29], [0.24, 4.03, 10.56], [1.67, 7.48, 10.48], [5.66, 1.12, 10.29], [3.74, 4.21, 10.24], [5.38, 7.45, 10.32], [9.34, 1.39, 10.37], [7.35, 4.4, 10.22], [-3.36, 7.62, 12.58], [-1.29, 5.28, 12.66], [-0.39, 8.4, 12.43], [0.86, 3.13, 12.67], [1.78, 6.19, 12.57], [2.74, 9.08, 12.51], [3.01, 0.83, 12.57], [3.96, 3.88, 12.58], [4.96, 6.9, 12.61], [-5.68, 9.91, 12.67], [6.14, 1.5, 12.57], [7.1, 4.55, 12.58], [9.27, 2.21, 12.64], [-2.13, 8.96, 13.15], [0.0, 6.62, 13.17], [0.94, 9.62, 13.13], [2.22, 4.39, 13.21], [3.18, 7.35, 13.2], [9.7, 0.46, 13.26], [4.37, 2.07, 13.16], [5.34, 5.1, 13.17], [6.28, 8.14, 13.21], [1.3, 1.34, 13.24], [7.49, 2.76, 13.17], [-3.02, 5.83, 13.21], [-0.89, 3.52, 13.3], [-3.04, 5.84, 15.1], [-0.88, 3.54, 15.14], [0.02, 6.62, 15.07], [1.32, 1.31, 15.11], [2.21, 4.35, 15.1], [3.13, 7.35, 15.08], [-2.14, 8.92, 15.05], [4.4, 2.05, 15.07], [5.31, 5.09, 15.08], [6.23, 8.13, 15.09], [0.92, 9.62, 15.05], [7.49, 2.78, 15.09], [9.68, 0.48, 15.12], [-1.73, 7.13, 15.69], [0.44, 4.84, 15.71], [1.36, 7.86, 15.68], [2.65, 2.57, 15.7], [3.55, 5.59, 15.71], [4.44, 8.6, 15.67], [4.88, 0.27, 15.67], [5.73, 3.3, 15.69], [6.64, 6.35, 15.7], [-3.89, 9.42, 15.66], [7.92, 1.0, 15.7], [8.79, 4.06, 15.72], [-0.44, 1.78, 15.7], [8.79, 4.06, 17.61], [-0.46, 1.78, 17.56], [0.43, 4.83, 17.6], [-3.91, 9.42, 17.54], [2.63, 2.56, 17.59], [3.54, 5.58, 17.6], [-1.73, 7.13, 17.59], [4.86, 0.27, 17.58], [5.72, 3.3, 17.59], [6.63, 6.36, 17.59], [1.35, 7.85, 17.59], [7.92, 0.99, 17.59], [4.43, 8.59, 17.54], [-1.33, 5.35, 18.22], [0.84, 3.04, 18.18], [1.77, 6.06, 18.22], [3.1, 0.8, 18.19], [3.97, 3.81, 18.21], [4.88, 6.83, 18.2], [-0.4, 8.39, 18.21], [6.16, 1.52, 18.2], [7.04, 4.57, 18.21], [-3.48, 7.66, 18.18], [2.69, 9.09, 18.18], [9.2, 2.27, 18.2], [-5.69, 9.89, 18.02], [-1.17, 4.89, 11.02]], "top_of_the_easiest_route_A": [[-5.71, 9.89, 22.24], [-1.51, 3.4, 22.5], [-3.6, 6.38, 22.5], [-2.0, 9.5, 22.5], [1.99, 3.57, 22.5], [0.0, 6.59, 22.61], [1.63, 9.82, 22.5], [5.72, 3.29, 22.28], [3.52, 6.87, 22.5], [3.66, 8.98, 0.47], [7.67, 2.33, 0.01], [5.58, 5.47, 0.01], [-3.89, 8.56, 0.47], [0.25, 2.24, 0.47], [-1.8, 5.4, 0.63], [-0.13, 8.75, 0.63], [3.9, 2.08, 0.01], [1.94, 5.62, 0.63], [9.62, 1.26, 0.92], [7.59, 4.41, 0.99], [5.52, 7.69, 0.92], [2.0, 0.93, 0.92], [0.13, 4.41, 1.19], [-1.94, 7.57, 1.19], [5.74, 1.11, 0.99], [3.81, 4.36, 0.99], [1.83, 7.79, 1.19], [9.19, 2.22, 20.1], [-5.71, 9.89, 19.83], [0.78, 2.96, 20.07], [-3.53, 7.74, 20.07], [3.04, 0.82, 20.1], [3.93, 3.79, 20.1], [-1.38, 5.36, 20.13], [-0.37, 8.4, 20.13], [6.18, 1.5, 20.1], [7.04, 4.59, 20.1], [1.76, 6.01, 20.13], [2.77, 9.08, 20.07], [4.91, 6.85, 20.1], [-1.0, 3.55, 20.67], [1.23, 1.18, 20.57], [2.13, 4.17, 20.68], [-2.13, 8.99, 20.67], [4.43, 2.07, 20.75], [5.3, 5.02, 20.75], [0.0, 6.59, 20.71], [1.03, 9.65, 20.68], [7.42, 2.79, 20.75], [-3.16, 5.96, 20.68], [3.14, 7.24, 20.67], [9.78, 0.46, 20.57], [6.13, 8.23, 20.57], [-3.85, 8.75, 2.68], [0.02, 2.19, 2.69], [-1.89, 5.46, 2.82], [-0.06, 8.77, 2.81], [3.81, 2.17, 2.44], [1.89, 5.53, 2.82], [3.76, 8.83, 2.68], [7.6, 2.22, 2.42], [5.67, 5.49, 2.42], [5.64, 7.63, 3.32], [9.44, 1.16, 3.36], [7.55, 4.38, 3.34], [-1.97, 7.66, 3.52], [1.96, 1.06, 3.36], [0.01, 4.37, 3.55], [1.88, 7.73, 3.54], [5.71, 1.13, 3.35], [3.82, 4.36, 3.34], [-5.76, 9.88, 4.08], [-1.93, 3.29, 4.18], [7.53, 6.57, 4.14], [-1.91, 9.87, 4.2], [1.92, 3.24, 4.15], [-0.03, 6.6, 4.24], [7.58, 0.03, 4.22], [5.69, 3.28, 4.11], [3.78, 6.59, 4.17], [-1.97, 7.67, 5.8], [1.87, 1.06, 5.72], [-0.01, 4.35, 5.83], [1.88, 7.73, 5.82], [5.66, 1.09, 5.7], [3.79, 4.4, 5.68], [5.66, 7.7, 5.68], [9.44, 1.08, 5.73], [7.58, 4.37, 5.68], [7.55, 6.56, 6.43], [-5.79, 9.89, 6.37], [-1.91, 3.28, 6.5], [-0.03, 6.61, 6.52], [-1.94, 9.82, 6.54], [1.91, 3.26, 6.45], [3.77, 6.64, 6.48], [7.5, -0.01, 6.58], [5.68, 3.28, 6.41], [-3.97, 8.78, 7.31], [0.01, 2.1, 7.38], [-1.97, 5.5, 7.2], [-0.07, 8.75, 7.43], [3.8, 2.16, 7.15], [1.89, 5.47, 7.16], [3.78, 8.87, 7.44], [7.57, 2.21, 7.18], [5.65, 5.48, 7.14], [-0.03, 6.57, 8.85], [-2.01, 9.72, 8.89], [1.99, 3.2, 8.81], [3.73, 6.7, 8.84], [7.45, -0.01, 8.95], [5.68, 3.28, 8.77], [7.5, 6.54, 8.78], [-5.79, 9.86, 10.37], [-1.88, 3.25, 8.84], [-2.0, 5.46, 9.41], [-3.99, 8.68, 9.61], [0.15, 2.19, 9.75], [1.97, 5.42, 9.36], [-0.18, 8.67, 9.86], [3.87, 2.07, 9.36], [5.59, 5.45, 9.35], [3.53, 8.88, 9.88], [7.58, 2.24, 9.38], [-2.16, 7.54, 10.38], [2.14, 1.02, 10.35], [0.05, 4.38, 10.04], [1.75, 7.49, 10.45], [5.72, 1.13, 10.28], [3.82, 4.26, 10.21], [5.44, 7.46, 10.36], [9.39, 1.36, 10.39], [7.48, 4.41, 10.23], [-3.38, 7.62, 12.57], [-1.17, 5.33, 12.73], [-0.41, 8.4, 12.51], [0.8, 3.01, 12.55], [1.57, 6.11, 12.46], [2.71, 9.04, 12.55], [3.0, 0.81, 12.6], [3.94, 3.87, 12.55], [4.92, 6.87, 12.62], [-5.69, 9.87, 12.69], [6.13, 1.49, 12.58], [7.11, 4.54, 12.57], [9.23, 2.17, 12.64], [-2.15, 8.95, 13.17], [-0.02, 6.72, 13.35], [0.93, 9.62, 13.14], [2.13, 4.33, 13.1], [3.12, 7.3, 13.18], [9.68, 0.42, 13.27], [4.36, 2.07, 13.16], [5.33, 5.07, 13.15], [6.27, 8.1, 13.22], [1.28, 1.29, 13.26], [7.47, 2.74, 13.17], [-3.0, 5.82, 13.18], [-0.92, 3.48, 13.23], [-3.04, 5.84, 15.09], [-0.89, 3.52, 15.1], [0.02, 6.65, 15.16], [1.31, 1.29, 15.12], [2.17, 4.32, 15.04], [3.11, 7.32, 15.06], [-2.16, 8.91, 15.07], [4.39, 2.04, 15.07], [5.3, 5.07, 15.07], [6.22, 8.11, 15.1], [0.91, 9.62, 15.07], [7.48, 2.77, 15.08], [9.67, 0.46, 15.12], [-1.75, 7.13, 15.72], [0.43, 4.83, 15.7], [1.37, 7.87, 15.73], [2.63, 2.56, 15.69], [3.53, 5.56, 15.67], [4.43, 8.57, 15.67], [4.86, 0.27, 15.68], [5.72, 3.29, 15.69], [6.63, 6.33, 15.7], [-3.91, 9.4, 15.67], [7.92, 0.99, 15.7], [8.79, 4.05, 15.7], [-0.46, 1.77, 15.7], [8.79, 4.05, 17.6], [-0.46, 1.77, 17.55], [0.43, 4.82, 17.6], [-3.92, 9.41, 17.54], [2.62, 2.56, 17.58], [3.53, 5.57, 17.58], [-1.75, 7.13, 17.61], [4.85, 0.26, 17.58], [5.72, 3.29, 17.59], [6.62, 6.34, 17.59], [1.36, 7.85, 17.61], [7.92, 0.99, 17.59], [4.42, 8.58, 17.54], [-1.34, 5.34, 18.22], [0.84, 3.03, 18.18], [1.77, 6.06, 18.22], [3.09, 0.8, 18.19], [3.96, 3.81, 18.2], [4.87, 6.82, 18.19], [-0.4, 8.38, 18.22], [6.16, 1.52, 18.2], [7.04, 4.56, 18.21], [-3.49, 7.66, 18.19], [2.69, 9.09, 18.19], [9.2, 2.27, 18.2], [-5.7, 9.88, 18.02], [-0.13, 5.32, 11.38]]}, "run_times": ["search for forms and paths on the learned potential PET-MAD (213 atoms): 5,692 s on 16 vCPUs (Intel Xeon).", "r²SCAN relaxations of forms, paths and saddles in the DFT code, 11 runs (213 atoms): 13 to 227 s each on one H100.", "force constants on the learned potential PET-MAD, from which DFT's optimiser starts, 7 runs (213 atoms): 69 to 416 s each on 8 vCPUs (AMD EPYC, Intel Xeon).", "search for forms and paths on the learned potential PET-MAD, 15 runs (97 to 213 atoms): 3 to 2,214 s each on 8 vCPUs (AMD EPYC, Intel Xeon).", "r²SCAN single point, with a search for lower electronic states, in the DFT code, 9 runs (212 to 213 atoms): 35 to 56 s each on one H100.", "PBEsol stresses of the perfect crystal, for its lattice, in the DFT code (3 atoms): 6 s on 16 vCPUs (AMD EPYC).", "PBEsol single point, with a search for lower electronic states, in the DFT code, 4 runs (212 to 213 atoms): 22 to 32 s each on one H100.", "RPBE stresses of the perfect crystal, for its lattice, in the DFT code (3 atoms): 6 s on 16 vCPUs (AMD EPYC).", "RPBE single point, with a search for lower electronic states, in the DFT code, 4 runs (212 to 213 atoms): 23 to 24 s each on one H100.", "r²SCAN relaxations of forms, paths and saddles in the DFT code, 7 runs (97 atoms): 65 to 1,373 s each on 8 vCPUs (AMD EPYC, Intel Xeon).", "r²SCAN single point, with a search for lower electronic states, in the DFT code, 3 runs (96 to 97 atoms): 501 to 725 s each on 8 vCPUs (AMD EPYC, Intel Xeon).", "PBEsol single point, with a search for lower electronic states, in the DFT code, 3 runs (96 to 97 atoms): 236 to 284 s each on 8 vCPUs (AMD EPYC, Intel Xeon).", "RPBE single point, with a search for lower electronic states, in the DFT code, 3 runs (96 to 97 atoms): 290 to 394 s each on 8 vCPUs (AMD EPYC, AMD EPYC 9755, Intel Xeon)."]}